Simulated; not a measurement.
{"subject": "Segregation of F to the Σ3 (111)[1-10] symmetric tilt boundary of Al (fcc)", "series": ["Guests at the Σ3 (111)[1-10] symmetric tilt boundary of Al (fcc), in which the guest changes", "F at the grain boundaries of Al (fcc), in which the boundary changes", "F at the Σ3 (111)[1-10] symmetric tilt boundary of fcc metals, in which the host changes"], "method": "Plane-wave PAW r²SCAN in our DFT code, at a cutoff of 570 eV, with no spin–orbit coupling, zero-point energy or entropy. The periodic cell has 144 sites and one guest for every 0.83 nm² of the boundary, 9.8 Å from its images. Its size is fixed, and its second boundary, whose atoms are held, is 13.9 Å away. The learned potential PET-MAD proposed forms at the boundary from 33 starts. r²SCAN relaxed 6 of those forms, mostly the likeliest to be lowest. The perfect crystal, in a cell of 256 sites, was searched likewise. The starts had the guest both on sites and in holes, and an atom that it replaces goes to the perfect crystal. A guest beside a vacancy wasn't tried, and a large one may lie lower there. Relaxations ran to 0.015 eV/Å, looser than the program's default, on 6 k-points with a Gaussian smearing of 0.25 eV. Each energy is a single point on 24 k-points, at a smearing of 0.15 eV, with a search for lower electronic states, extrapolated to no smearing. In those the program solves a few k-points and interpolates to the rest, which isn't its default, and the search's trials take a coarser mesh. The other cells' meshes are about as dense. The other methods are such single points on r²SCAN's lowest structures, scaled to their own volume of Al: PBEsol (510 eV, lengths × 1.0048) and RPBE (510 eV, lengths × 1.0177). Neighbours are an element's atoms up to 1.25 times as far as its nearest. A segregation energy is a form's energy less that of the guest's lowest form in the perfect crystal, so a negative one means that the boundary binds it. Whether the guest would dissolve or precipitate isn't tested.", "known_errors": "In our tests on 14 cases in metals, twice the area moved the lowest segregation energy by 0.04 eV on average (6% of the mean size, and at most 0.20 eV), and the change in the work of separation by 0.05 eV on average (5% of the mean size, and at most 0.39 eV). Harder searches on other potentials found a form over 0.05 eV lower, in the bulk or at the boundary, in none of 40 random cases, and on the faces in 1 of 40.", "lab_check": "This sort missed its lab check, of segregation energies in metals. Differences between guests' enthalpies in one metal were off by 0.43 eV, or 139% of their measured size. The median of three of our higher-energy boundaries stood for a polycrystal. Ours is the lowest site's energy at 0 K, while a measurement is made hot, and averages over many sites.", "clean_boundary": {"method": "r²SCAN", "crystal": "fcc", "sigma": 3, "disorientation_deg": 60.0, "energy_J_m2": 0.067, "excess_volume_A": 0.03, "work_of_separation_J_m2": 1.82, "roomiest_hole_radius_A": 2.0, "roomiest_hole_radius_in_the_bulk_A": 2.0, "repeat_in_coincidence_cells": 1, "found_by": "A search of 4,520 trials on interatomic potentials, ranked by the learned PET-MAD, varied the grains' slide, the boundary's number of atoms and its repeat, at the crystal's composition. r²SCAN relaxed the lowest candidates, and this is the lowest of those that ended soundly, or the simplest that ties with it."}, "in_the_perfect_crystal": [{"form": "off its site, with one Al site left empty 1.6 Å away", "r²SCAN": {"site_without_the_guest": {"neighbours": "12 Al at a mean 2.82 Å", "Voronoi_volume_A3": 15.9}, "guest_off_that_site_A": 1.56, "guest_to_neighbours_A": {"Al": [1.94, 1.94, 1.94]}, "guest_Voronoi_volume_A3": 15.0, "largest_move_of_the_host_A": 0.16, "guest_Bader_charge_e": -1.08}}, {"form": "interstitial", "r²SCAN": {"nearest_site_of_the_clean_cell_A": 1.73, "guest_to_neighbours_A": {"Al": [2.0, 2.0, 2.0, 2.0]}, "guest_Voronoi_volume_A3": 11.7, "largest_move_of_the_host_A": 0.27, "guest_Bader_charge_e": -1.14, "above_the_lowest_eV": 0.31}}], "at_the_boundary": [{"form": "off its site, 1.8 Å from the plane, with one Al site left empty 1.6 Å away", "such_places_per_nm2": 28.94, "r²SCAN": {"site_without_the_guest": {"neighbours": "12 Al at a mean 2.82 Å", "Voronoi_volume_A3": 16.0}, "guest_off_that_site_A": 1.59, "guest_to_neighbours_A": {"Al": [1.94, 1.94, 1.95]}, "guest_Voronoi_volume_A3": 15.0, "largest_move_of_the_host_A": 0.17, "guest_Bader_charge_e": -1.08, "segregation_energy_eV": -0.03}}, {"form": "off its site, 0.4 Å from the plane, with one Al site left empty 1.5 Å away", "such_places_per_nm2": 14.47, "r²SCAN": {"site_without_the_guest": {"neighbours": "12 Al at a mean 2.83 Å", "Voronoi_volume_A3": 16.1}, "guest_off_that_site_A": 1.52, "guest_to_neighbours_A": {"Al": [1.93, 1.93, 2.06]}, "guest_Voronoi_volume_A3": 15.2, "largest_move_of_the_host_A": 0.18, "guest_Bader_charge_e": -1.09, "segregation_energy_eV": 0.15}}, {"form": "interstitial, 1.7 Å from the plane", "such_places_per_nm2": 28.94, "r²SCAN": {"nearest_site_of_the_clean_cell_A": 1.7, "guest_to_neighbours_A": {"Al": [2.0, 2.0, 2.0, 2.0]}, "guest_Voronoi_volume_A3": 11.8, "largest_move_of_the_host_A": 0.3, "guest_Bader_charge_e": -1.14, "segregation_energy_eV": 0.3}}, {"form": "interstitial, 4.1 Å from the plane", "such_places_per_nm2": 28.94, "r²SCAN": {"nearest_site_of_the_clean_cell_A": 1.71, "guest_to_neighbours_A": {"Al": [1.98, 1.99, 1.99, 2.04]}, "guest_Voronoi_volume_A3": 11.7, "largest_move_of_the_host_A": 0.31, "guest_Bader_charge_e": -1.14, "segregation_energy_eV": 0.31}}, {"form": "interstitial, 2.9 Å from the plane", "such_places_per_nm2": 28.94, "r²SCAN": {"nearest_site_of_the_clean_cell_A": 1.72, "guest_to_neighbours_A": {"Al": [1.98, 2.0, 2.01, 2.01]}, "guest_Voronoi_volume_A3": 11.7, "largest_move_of_the_host_A": 0.29, "guest_Bader_charge_e": -1.14, "segregation_energy_eV": 0.31}}, {"form": "interstitial, on the plane", "such_places_per_nm2": 14.47, "r²SCAN": {"nearest_site_of_the_clean_cell_A": 1.62, "guest_to_neighbours_A": {"Al": [1.93, 1.94, 1.94]}, "guest_Voronoi_volume_A3": 12.1, "largest_move_of_the_host_A": 0.32, "guest_Bader_charge_e": -1.13, "segregation_energy_eV": 0.47}}], "lowest_form": {"segregation_energy_eV": {"r²SCAN": -0.03, "PBEsol": -0.04, "RPBE": -0.04}, "agreement": "In r²SCAN, PBEsol and RPBE the value is within 0.05 eV of zero.", "second_code": "On the same structures and the relaxations' k-points, VASP's r²SCAN differs from our DFT code's by -0.004 eV."}, "cohesion": {"method": "The cell is parted at the weakest cut that was found for the clean boundary (others may be as weak) by 13 Å of vacuum, with a dipole correction, and relaxed. The change in the work of separation is the guest's energy on the faces less that in its lowest form at the boundary (Rice and Wang's measure), so a positive one strengthens it and a negative one embrittles it. This is ideal brittle parting, with no plasticity, and it matters only as far as the guest gathers there. r²SCAN relaxed 3 of the potential's forms on the faces.", "lab_check": "This sort passed its lab check, of the sign of a guest's effect on cohesion in metals. Most of those measurements are loose, and the size of the change is unchecked.", "with_the_guest_in_its_lowest_form_on_or_just_under_either_face": {"form": "added, 2.0 Å beyond the outermost plane of a face", "r²SCAN": {"guest_to_neighbours_A": {"Al": [1.68]}, "largest_move_of_the_host_A": 0.29, "guest_Bader_charge_e": -0.91, "change_in_work_function_eV": 0.62, "segregation_energy_eV": -1.62}, "change_in_work_of_separation_eV_per_guest": {"r²SCAN": -1.59, "PBEsol": -1.53, "RPBE": -1.66}, "at_this_coverage": {"r²SCAN": {"J_m2": -0.31, "percent_of_the_clean_work": -16.9}}, "agreement": "The methods agree on the sign. In r²SCAN, PBEsol and RPBE it lowers the work of separation of the boundary. They span 0.13 eV, or 8% of the largest."}, "with_the_guest_left_where_that_cut_finds_it": {"form": "0.9 Å beyond the outermost plane of a face, with one Al site left empty 2.1 Å away", "r²SCAN": {"site_without_the_guest": {"neighbours": "9 Al at a mean 2.83 Å"}, "guest_off_that_site_A": 2.1, "guest_to_neighbours_A": {"Al": [1.86, 1.86]}, "largest_move_of_the_host_A": 0.21, "guest_Bader_charge_e": -1.0, "change_in_work_function_eV": -0.01, "segregation_energy_eV": -1.37}, "change_in_work_of_separation_eV_per_guest": {"r²SCAN": -1.33, "PBEsol": -1.24, "RPBE": -1.31}, "at_this_coverage": {"r²SCAN": {"J_m2": -0.26, "percent_of_the_clean_work": -14.1}}, "agreement": "The methods agree on the sign. In r²SCAN, PBEsol and RPBE it lowers the work of this parting, which isn't the easiest. They span 0.09 eV, or 7% of the largest."}}, "structure": {"about": "The lowest form at the boundary, relaxed in r²SCAN, in Å, from the guest outwards. The boundary is normal to z.", "cell": [[8.474, 4.892, 0.0], [-8.474, 4.892, 0.0], [0.0, 0.0, 27.727]], "atoms": "F 0.00 0.00 0.00; Al 1.54 1.01 -0.61; Al 0.01 0.09 1.94; Al -1.55 1.01 -0.61; Al -2.81 -1.48 -0.55; Al 2.81 -1.48 -0.55; Al 1.41 -0.66 -2.85; Al -1.42 -0.66 -2.85; Al -1.42 -2.33 1.79; Al 1.42 -2.32 1.79; Al -2.82 0.12 1.79; Al 2.82 0.12 1.79; Al -0.01 1.78 -2.84; Al -1.41 2.56 1.78; Al 1.41 2.56 1.78; Al 0.00 3.39 -0.55; Al -0.01 -3.06 -2.80; Al 1.38 -3.88 -0.53; Al -1.38 -3.88 -0.53; Al 4.28 0.99 -0.55; Al -4.28 0.99 -0.55; Al 0.00 -1.53 4.16; Al 2.85 1.82 -2.88; Al -2.86 1.81 -2.88; Al -1.42 0.94 4.15; Al 1.43 0.94 4.16; Al 2.80 -3.10 -2.85; Al -2.81 -3.10 -2.85; Al 0.00 -4.77 1.78; Al 4.23 -0.65 -2.86; Al -4.24 -0.64 -2.86; Al -4.24 -2.32 1.79; Al 4.25 -2.32 1.79; Al -0.01 0.16 -5.16; Al 2.83 -1.52 4.11; Al -2.83 -1.52 4.11; Al 0.00 3.38 4.11; Al 1.40 -2.29 -5.16; Al -1.41 -2.29 -5.16; Al 5.63 -1.44 -0.55; Al -5.63 -1.44 -0.55; Al 2.82 0.16 -5.15; Al -1.41 -3.96 4.11; Al 1.42 -3.96 4.10; Al -2.83 0.16 -5.15; Al -5.64 0.12 1.79; Al 5.65 0.13 1.79; Al 1.41 2.61 -5.15; Al -1.42 2.61 -5.16; Al -4.23 0.93 4.11; Al 4.23 0.93 4.11; Al 1.42 -0.70 6.43; Al -1.42 -0.70 6.43; Al 0.00 1.76 6.43; Al -0.01 -4.72 -5.14; Al 4.23 -2.29 -5.17; Al -4.23 -2.28 -5.17; Al -5.65 -1.51 4.11; Al 5.65 -1.51 4.11; Al 0.00 -3.15 6.43; Al 2.83 1.76 6.42; Al -2.83 1.76 6.43; Al 0.00 -1.47 -7.47; Al 7.05 -0.65 -2.84; Al -7.07 -0.65 -2.84; Al 5.65 0.16 -5.16; Al -5.65 0.16 -5.16; Al 1.41 0.97 -7.46; Al -1.42 0.97 -7.47; Al 2.82 -3.14 6.41; Al -2.82 -3.14 6.42; Al 4.24 -0.69 6.42; Al -4.24 -0.69 6.42; Al 2.82 -1.47 -7.47; Al -2.83 -1.47 -7.47; Al 0.00 3.42 -7.46; Al -1.41 -3.92 -7.46; Al 1.41 -3.92 -7.47; Al 4.23 0.97 -7.47; Al -4.24 0.97 -7.47; Al 0.00 0.13 8.72; Al 1.41 -2.32 8.73; Al -1.42 -2.32 8.73; Al 2.82 0.13 8.73; Al -2.83 0.13 8.73; Al 1.41 2.57 8.73; Al -1.42 2.57 8.73; Al 5.65 -1.48 -7.47; Al -5.65 -1.48 -7.46; Al 7.06 -0.69 6.42; Al -7.06 -0.69 6.42; Al 1.40 -0.66 -9.76; Al -1.42 -0.67 -9.76; Al -0.01 1.78 -9.76; Al 0.00 -4.77 8.73; Al 4.23 -2.32 8.73; Al -4.24 -2.32 8.73; Al -0.01 -3.11 -9.76; Al 2.81 1.78 -9.76; Al -2.83 1.78 -9.76; Al 5.65 0.13 8.72; Al -5.65 0.13 8.72; Al 2.81 -3.11 -9.76; Al -2.83 -3.11 -9.76; Al 4.22 -0.67 -9.76; Al -4.25 -0.67 -9.76; Al -0.01 -1.50 11.03; Al 1.41 0.95 11.03; Al -1.42 0.94 11.03; Al 2.82 -1.50 11.03; Al -2.83 -1.50 11.03; Al -0.01 3.39 11.03; Al 1.40 -3.95 11.03; Al -1.42 -3.95 11.03; Al 4.23 0.95 11.03; Al -4.24 0.95 11.03; Al 7.05 -0.67 -9.76; Al -7.07 -0.67 -9.76; Al -0.01 0.14 -12.08; Al 1.40 -2.31 -12.08; Al -1.42 -2.31 -12.08; Al 2.81 0.14 -12.08; Al -2.84 0.14 -12.08; Al 1.40 2.58 -12.08; Al -1.42 2.58 -12.08; Al 5.64 -1.50 11.03; Al -5.65 -1.50 11.03; Al -0.01 -4.76 -12.08; Al 4.22 -2.31 -12.08; Al -4.25 -2.31 -12.08; Al 5.64 0.14 -12.08; Al -5.66 0.14 -12.08; Al 1.40 -0.69 13.33; Al -1.42 -0.68 13.33; Al -0.01 1.76 13.33; Al -0.01 -3.13 13.33; Al 2.81 1.76 13.33; Al -2.84 1.76 13.33; Al 2.82 -3.13 13.33; Al -2.83 -3.13 13.33; Al 4.23 -0.68 13.33; Al -4.25 -0.68 13.32; Al 7.05 -0.68 13.33; Al -7.07 -0.69 13.33"}, "run_times": ["relaxations with the learned potential PET-MAD, which propose the guest's sites, 4 runs (144 to 256 atoms): 218 to 252 s each on 16 vCPUs (AMD EPYC).", "r²SCAN relaxation in our DFT code, 16 runs (144 to 257 atoms): 85 to 500 s each on 8 vCPUs (AMD EPYC, AMD EPYC 9755, Intel Xeon).", "r²SCAN single point, with a search for lower electronic states, in our DFT code (256 atoms): 211 s on 32 vCPUs (AMD EPYC).", "r²SCAN single point, with a search for lower electronic states, in our DFT code, 4 runs (144 to 257 atoms): 24 to 33 s each on one H100.", "PBEsol stresses of the perfect crystal, for its lattice, in our DFT code (1 atoms): 4 s on 16 vCPUs (AMD EPYC).", "PBEsol single point, with a search for lower electronic states, in our DFT code, 5 runs (144 to 256 atoms): 16 to 24 s each on one H100.", "RPBE stresses of the perfect crystal, for its lattice, in our DFT code (1 atoms): 4 s on 16 vCPUs (AMD EPYC).", "RPBE single point, with a search for lower electronic states, in our DFT code, 5 runs (144 to 256 atoms): 17 to 28 s each on one H100.", "r²SCAN single point, with a search for lower electronic states, in our DFT code, 8 runs (144 to 145 atoms): 163 to 485 s each on 16 vCPUs (AMD EPYC, AMD EPYC 9755, Intel Xeon).", "PBEsol single point, with a search for lower electronic states, in our DFT code, 2 runs (144 atoms): 187 to 219 s each on 16 vCPUs (AMD EPYC 9755).", "RPBE single point, with a search for lower electronic states, in our DFT code, 2 runs (144 atoms): 197 to 304 s each on 16 vCPUs (AMD EPYC 9755, Intel Xeon)."]}